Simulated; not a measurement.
{"formula": "SnNb3O6", "space_group": "P6_3/mcm", "property": "magnetic ground state among collinear orders", "method": {"name": "r²SCAN", "program": "dft", "known_error": "On oxides and halides that come out as metals without a U in our tests, it told rightly whether a magnet has a net moment or is an antiferromagnet in 25 of 44, and gave moments to 32 of 38 that have no magnetic order."}, "notes": ["The values leave out spin–orbit coupling."], "values": {"magnetic_order": "none", "kind_of_order_is_decided_in_this_method": true, "net_moment_μB_per_formula_unit": 0.0}, "structure": {"cell": {"a": 5.088, "c": 12.613}, "sites": [["Sn", "2b", 0, 0, 0], ["Nb", "2a", 0, 0, 0.25], ["Nb", "4c", "1/3", "2/3", 0.25], ["O", "12k", 0.3295, 0, 0.1511]], "relaxed_in": "r²SCAN", "starting_structure": "a guess, made by putting other elements into a known structure and scaling its cell"}, "ground_state": {"method": "r²SCAN", "program": "dft", "energy_above_hull_meV_per_atom": 202}, "notes_on_the_results": {"notes": ["No lower state came from starting with parallel or opposed spins."]}}